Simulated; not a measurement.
{"material": "F-43m CuCl(100) on Cm AlGa₃N₄(010) [wurtzite (11-20)]", "family": "junctions of semiconductors and insulators", "design": {"substrate": "AlGa3N4", "film": "CuCl", "fit": 1}, "method": "One abrupt interface between two stoichiometric slabs in vacuum, at 0 K, with the film strained to the substrate. Indices are on the axes of each space group's standard setting. Each crystal was relaxed beforehand in r²SCAN+rVV10 in VASP. The learned potential PET-MAD ranked its faces and endings, and with D3 chose the arrangement, and but for magnetic metals and some other magnets set the film's thinning and inner displacements and each slab's far face, which DFT holds as they are. r²SCAN+rVV10 in our DFT code (PAW, 480 eV, dipole correction) relaxed up to 6 Å on each side of the interface, and the same atoms of each slab alone, for up to three pairs of endings. The values are those of the pair with the highest work of separation less the cost of its two cuts, which is the potential's less what the bare slabs gain in DFT. Band edges are those of the unstrained bulk crystals in HSE06, plus any spin–orbit shift from r²SCAN in VASP, lined up by the atoms' potentials in each slab's middle, and followed to the interface along any field there.", "check_against_measurements": {"summary": "The valence offsets were compared with published measurements on 103 pairs, whatever face was measured, and the conduction offsets on 40, many of them derived from measured gaps. They were 0.91 and 0.93 eV off (root mean square). Half of the valence offsets were within 0.38 eV, but 19 missed by over 1 eV, and the worst by 3.9 eV. Sorted afterwards, those with a face that is said to be made neutral by a partly filled plane, or with a warning of a field, did no better than predicting no change, and those with a gap of over 6 eV were about 1.2 eV off. The work and the dipole are unchecked. About a fifth of the library was added after this comparison: most of its magnets, ordered alloys and semimetals, every crystal of over 24 atoms, and those with Pr, Nd or a noble gas.", "properties": {"valence offset": {"bar": "missed, with a mean error in a change of 0.92 eV, against a bar of 0.35 and 1.76 for predicting no change", "least_change_taken_as_resolved": "0.95 eV"}, "conduction offset": {"bar": "missed, with a mean error in a change of 0.70 eV, against a bar of 0.35 and 1.42 for predicting no change", "least_change_taken_as_resolved": "0.95 eV"}}}, "known_limit": "Our DFT code often warns that a k-mesh, which is shifted off Γ, lacks the crystal's symmetry. For 107 bulk crystals with that warning, the HSE06 gaps were within 0.1 eV of VASP's. Its effect on the slabs is untested.", "warnings": ["AlGa₃N₄ is a small ordered cell, which stands for a crystal whose mixed atoms are usually disordered. Its gap and band edges may differ from a random one's by a few tenths of an eV.", "Nothing tests how far the two crystals would react in time, or whether this interface could be grown. Other faces, endings or oxygen contents can give very different values."], "caution": "Some of these results are doubtful; see the notes after them.", "substrate": {"formula": "AlGa3N4", "space_group": "Cm", "lattice_lengths_A": [11.642, 3.161, 5.475], "face": "(010)", "cells_in_the_ending": 1, "outer_planes_before_relaxing": "AlGa₃N₄, AlGa₃N₄ at 1.6 Å", "on_the_relaxed_bare_face": "each element's outermost atom lies at a depth of 0.0 Å for N, 0.2 Å for Ga and 0.3 Å for Al", "hse06_gap_eV": 3.73, "r2scan_rvv10_gap_without_spin_orbit_coupling_eV": 2.87, "spin_orbit_coupling_included": true, "bare_ionisation_energy_eV": 6.68, "bare_electron_affinity_eV": 2.95}, "film": {"formula": "CuCl", "space_group": "F-43m", "lattice_lengths_A": [5.329, 5.329, 5.329], "face": "(100)", "cells_in_the_ending": 2, "outer_planes_before_relaxing": "Cu, Cl₂ at 1.3 Å, Cu₂ at 2.7 Å", "on_the_relaxed_bare_face": "each element's outermost atom lies at a depth of 0.0 Å for Cl and 0.2 Å for Cu", "note": "The lattice lengths are the unstrained crystal's, and the bare levels the strained film's.", "hse06_gap_eV": 2.36, "r2scan_rvv10_gap_without_spin_orbit_coupling_eV": 0.94, "spin_orbit_coupling_included": true, "bare_ionisation_energy_eV": 5.48, "bare_electron_affinity_eV": 3.11}, "fit": "4 cells of CuCl(100) on 1 of AlGa₃N₄(010), with [010] along [001], in 56.3 Å² and 168 atoms; the film is strained by +2.7% and −3.6% in the plane and +0.9% along its normal", "values": {"valence_offset_eV": 1.28, "conduction_offset_eV": -0.09, "work_of_separation_J_per_m2": 1.4, "shortest_distance_across_A": 1.88, "interface_dipole_eV": 0.08, "alignment": "between types I and II, as the two conduction edges are nearly level"}, "standard_errors": {}, "definitions": {"valence_offset_eV": "The film's valence edge less the substrate's.", "conduction_offset_eV": "The film's conduction edge less the substrate's.", "work_of_separation_J_per_m2": "The energy to part the interface into two relaxed slabs, with the film still strained.", "shortest_distance_across_A": "The shortest distance between an atom of the substrate and one of the film.", "interface_dipole_eV": "How far joining raises the film's levels against the substrate's, from where a common vacuum level puts them."}, "search": ["the learned potential PET-MAD, with D3's dispersion, relaxed 32 placings of 2 pairs of endings, and has a work of separation of 1.31 J/m² for this one", "AlGa₃N₄ ends, before relaxing and in one cell of its face, in AlGa₃N₄, AlGa₃N₄ at 1.6 Å", "CuCl(100) is made neutral by a partly filled outer plane, and ends, before relaxing and in 2 cells of its face, in Cu, Cl₂ at 1.3 Å, Cu₂ at 2.7 Å", "AlGa₃N₄'s indices are on its ordered cell's axes, and its (010) is the (11-20) face of its parent wurtzite"], "other_endings": ["in the same DFT with CuCl ending in Cl, Cu₂ at 1.3 Å, Cl₂ at 2.7 Å, which ranks 0.28 J/m² behind: valence offset +1.41 eV, conduction offset +0.05 eV, dipole +1.45 eV and work of separation 1.30 J/m², with a bare ionisation energy of 6.72 eV for CuCl and Cu–N nearest across (its joined cell's furthest atom, of Cl, moved 1.18 Å; less sure, for a rearranged bare slab)"], "bonding": "shortest distance across 1.88 Å (Cu–N, the film's atom first); contacts within 1.17 times their covalent radii and 0.7 Å of both atoms' shortest: Cu–N 5.3 per nm² at 1.88–1.90 Å, Cl–Al 1.8 per nm² at 2.40 Å, Cl–Ga 3.6 per nm² at 2.43–2.46 Å", "structure": {"cell_A": [[5.475, 0.0, 0.0], [0.001, 10.274, 0.0], [0.0, 0.0, 56.0]], "symbols": "Ga Ga Ga Al N N N N Ga Ga Ga Al N N N N Ga Ga Ga Al N N N N Ga Ga Ga Al N N N N Ga Ga Ga Al N N N N Ga Ga Ga Al N N N N Ga Ga Ga Al N N N N Ga Ga Ga Al N N N N Ga Ga Ga Al N N N N Ga Ga Ga Al N N N N Ga Ga Ga Al N N N N Ga Ga Ga Al N N N N Cu Cl Cl Cu Cu Cl Cl Cu Cu Cl Cl Cu Cu Cl Cl Cu Cu Cl Cl Cu Cu Cl Cl Cu Cu Cl Cl Cu Cu Cl Cl Cu Cu Cl Cl Cu Cu Cl Cl Cu Cu Cl Cl Cu Cu Cl Cl Cu Cu Cl Cl Cu Cu Cl Cl Cu Cu Cl Cl Cu Cu Cl Cl Cu Cu Cl Cl Cu Cu Cl Cl Cu", "substrate_atoms": 96, "positions_from_the_learned_potential_A": [[2.54, 5.03, 7.66], [1.08, 2.45, 7.67], [2.56, 10.17, 7.66], [1.09, 7.61, 7.69], [2.76, 3.22, 7.51], [0.88, 0.65, 7.41], [2.71, 8.36, 7.46], [0.9, 5.85, 7.45], [5.45, 0.0, 8.98], [3.67, 7.72, 8.99], [5.46, 5.15, 8.98], [3.66, 2.59, 9.01], [0.04, 8.32, 9.04], [3.65, 5.78, 9.02], [5.44, 3.2, 9.03], [3.65, 0.69, 9.02], [2.73, 5.14, 10.63], [0.92, 2.58, 10.63], [2.74, 0.01, 10.63], [0.92, 7.72, 10.63], [2.78, 3.17, 10.61], [0.9, 0.63, 10.6], [2.71, 8.34, 10.61], [0.91, 5.81, 10.6], [5.48, 10.27, 12.19], [3.65, 7.72, 12.19], [0.01, 5.16, 12.19], [3.65, 2.59, 12.19], [0.04, 8.31, 12.19], [3.65, 5.77, 12.19], [5.44, 3.21, 12.19], [3.66, 0.69, 12.19], [2.74, 5.14, 13.77], [0.91, 2.58, 13.77], [2.75, 0.02, 13.77], [0.92, 7.72, 13.77], [2.78, 3.17, 13.77], [0.91, 0.64, 13.77], [2.7, 8.34, 13.77], [0.92, 5.83, 13.77], [5.48, 10.27, 15.35], [3.65, 7.72, 15.35], [0.01, 5.16, 15.35], [3.65, 2.59, 15.35], [0.04, 8.31, 15.35], [3.65, 5.77, 15.35], [5.44, 3.21, 15.35], [3.66, 0.69, 15.35], [2.74, 5.14, 16.93], [0.91, 2.58, 16.93], [2.75, 0.02, 16.93], [0.92, 7.72, 16.93], [2.78, 3.17, 16.93], [0.91, 0.64, 16.93], [2.7, 8.34, 16.93], [0.92, 5.83, 16.93], [5.48, 10.27, 18.51], [3.65, 7.72, 18.51], [0.01, 5.16, 18.51], [3.65, 2.59, 18.51], [0.04, 8.31, 18.51], [3.65, 5.77, 18.51], [5.44, 3.21, 18.51], [3.66, 0.69, 18.51], [2.74, 5.14, 20.09], [0.92, 2.59, 20.08], [2.75, 0.02, 20.08], [0.92, 7.72, 20.08], [2.78, 3.18, 20.09], [0.92, 0.64, 20.08], [2.71, 8.34, 20.09], [0.92, 5.82, 20.1], [5.47, 0.0, 21.64], [3.67, 7.72, 21.65], [5.48, 5.15, 21.66], [3.65, 2.58, 21.66], [0.05, 8.31, 21.65], [3.64, 5.77, 21.69], [5.44, 3.21, 21.66], [3.65, 0.68, 21.66], [2.72, 5.15, 23.29], [0.93, 2.58, 23.23], [2.74, 0.02, 23.27], [0.94, 7.72, 23.22], [2.77, 3.2, 23.25], [0.93, 0.65, 23.22], [2.72, 8.33, 23.25], [0.91, 5.83, 23.28], [5.31, 10.25, 24.64], [3.73, 7.68, 24.76], [5.38, 5.1, 24.74], [3.73, 2.49, 24.7], [0.02, 8.38, 24.71], [3.62, 5.79, 24.86], [5.44, 3.21, 24.79], [3.63, 0.7, 24.78], [1.96, 9.4, 48.39], [0.38, 5.68, 48.39], [3.47, 7.93, 48.59], [4.25, 4.41, 47.19], [1.82, 7.12, 47.19], [3.15, 5.71, 45.69], [0.4, 8.25, 45.76], [1.78, 4.35, 44.42], [4.58, 6.98, 44.39], [0.44, 5.67, 43.06], [3.18, 8.24, 43.06], [4.54, 9.53, 41.72], [1.81, 6.96, 41.72], [3.18, 5.67, 40.37], [0.44, 8.24, 40.37], [1.81, 9.53, 39.03], [4.54, 6.96, 39.03], [0.44, 5.67, 37.68], [3.18, 8.24, 37.68], [4.54, 4.39, 36.34], [1.81, 6.96, 36.34], [3.18, 5.67, 35.0], [0.44, 8.24, 35.0], [1.81, 9.53, 33.65], [4.54, 6.96, 33.65], [0.44, 5.67, 32.31], [3.18, 8.24, 32.31], [4.17, 4.92, 31.13], [2.38, 6.91, 30.71], [3.07, 5.39, 29.25], [0.37, 7.77, 29.66], [0.85, 4.02, 28.11], [2.96, 5.54, 26.68], [0.57, 5.82, 26.91], [3.2, 8.3, 27.1], [1.33, 8.31, 26.04], [1.95, 4.26, 48.39], [0.38, 0.54, 48.39], [3.47, 2.79, 48.59], [4.25, 9.55, 47.19], [1.82, 1.98, 47.19], [3.15, 0.58, 45.69], [0.4, 3.12, 45.76], [1.78, 9.49, 44.42], [4.58, 1.85, 44.39], [0.44, 0.54, 43.06], [3.18, 3.1, 43.06], [4.54, 4.39, 41.72], [1.81, 1.82, 41.72], [3.18, 0.54, 40.37], [0.44, 3.1, 40.37], [1.81, 4.39, 39.03], [4.54, 1.82, 39.03], [0.44, 0.54, 37.68], [3.18, 3.1, 37.68], [4.54, 9.53, 36.34], [1.81, 1.82, 36.34], [3.18, 0.54, 35.0], [0.44, 3.1, 35.0], [1.81, 4.39, 33.65], [4.54, 1.82, 33.65], [0.44, 0.54, 32.31], [3.18, 3.1, 32.31], [4.92, 9.42, 30.82], [1.89, 1.72, 30.93], [3.36, 0.51, 29.71], [0.28, 3.03, 29.94], [1.72, 9.42, 29.22], [4.56, 2.04, 28.22], [0.55, 0.38, 27.42], [2.97, 3.0, 26.9], [0.66, 2.22, 26.23]], "relaxed_positions_A": [[2.54, 5.03, 7.66], [1.08, 2.45, 7.67], [2.56, 10.17, 7.66], [1.09, 7.61, 7.69], [2.76, 3.22, 7.51], [0.88, 0.65, 7.41], [2.71, 8.36, 7.46], [0.9, 5.85, 7.45], [5.45, 0.0, 8.98], [3.67, 7.72, 8.99], [5.46, 5.15, 8.98], [3.66, 2.59, 9.01], [0.04, 8.32, 9.04], [3.65, 5.78, 9.02], [5.44, 3.2, 9.03], [3.65, 0.69, 9.02], [2.73, 5.14, 10.63], [0.92, 2.58, 10.63], [2.74, 0.01, 10.63], [0.92, 7.72, 10.63], [2.78, 3.17, 10.61], [0.9, 0.63, 10.6], [2.71, 8.34, 10.61], [0.91, 5.81, 10.6], [5.48, 10.27, 12.19], [3.65, 7.72, 12.19], [0.01, 5.16, 12.19], [3.65, 2.59, 12.19], [0.04, 8.31, 12.19], [3.65, 5.77, 12.19], [5.44, 3.21, 12.19], [3.66, 0.69, 12.19], [2.74, 5.14, 13.77], [0.91, 2.58, 13.77], [2.75, 0.02, 13.77], [0.92, 7.72, 13.77], [2.78, 3.17, 13.77], [0.91, 0.64, 13.77], [2.7, 8.34, 13.77], [0.92, 5.83, 13.77], [5.48, 10.27, 15.35], [3.65, 7.72, 15.35], [0.01, 5.16, 15.35], [3.65, 2.59, 15.35], [0.04, 8.31, 15.35], [3.65, 5.77, 15.35], [5.44, 3.21, 15.35], [3.66, 0.69, 15.35], [2.74, 5.14, 16.93], [0.91, 2.58, 16.93], [2.75, 0.02, 16.93], [0.92, 7.72, 16.93], [2.78, 3.17, 16.93], [0.91, 0.64, 16.93], [2.7, 8.34, 16.93], [0.92, 5.83, 16.93], [5.48, 10.27, 18.51], [3.65, 7.72, 18.51], [0.01, 5.16, 18.51], [3.65, 2.59, 18.51], [0.04, 8.31, 18.51], [3.65, 5.77, 18.51], [5.44, 3.21, 18.51], [3.66, 0.69, 18.51], [2.74, 5.14, 20.09], [0.92, 2.58, 20.09], [2.75, 0.02, 20.09], [0.92, 7.72, 20.08], [2.77, 3.18, 20.09], [0.92, 0.64, 20.09], [2.71, 8.34, 20.09], [0.92, 5.82, 20.1], [5.47, 0.01, 21.67], [3.67, 7.72, 21.67], [5.47, 5.15, 21.67], [3.66, 2.58, 21.67], [0.05, 8.32, 21.65], [3.64, 5.78, 21.67], [5.45, 3.21, 21.66], [3.65, 0.68, 21.65], [2.72, 5.15, 23.26], [0.93, 2.58, 23.25], [2.75, 0.02, 23.28], [0.94, 7.73, 23.23], [2.78, 3.2, 23.26], [0.93, 0.65, 23.26], [2.72, 8.34, 23.26], [0.89, 5.83, 23.28], [5.35, 10.25, 24.72], [3.72, 7.71, 24.8], [5.38, 5.1, 24.79], [3.74, 2.5, 24.72], [0.02, 8.37, 24.72], [3.62, 5.8, 24.83], [5.44, 3.22, 24.79], [3.66, 0.71, 24.77], [1.95, 9.38, 48.46], [0.38, 5.65, 48.46], [3.47, 7.9, 48.66], [4.24, 4.39, 47.26], [1.81, 7.1, 47.26], [3.15, 5.69, 45.76], [0.4, 8.23, 45.83], [1.77, 4.33, 44.49], [4.57, 6.96, 44.46], [0.43, 5.65, 43.13], [3.17, 8.22, 43.13], [4.54, 9.5, 41.79], [1.8, 6.93, 41.79], [3.17, 5.65, 40.44], [0.43, 8.22, 40.44], [1.8, 9.5, 39.1], [4.54, 6.93, 39.1], [0.43, 5.65, 37.75], [3.17, 8.22, 37.75], [4.54, 4.36, 36.41], [1.8, 6.93, 36.41], [3.17, 5.65, 35.07], [0.43, 8.22, 35.07], [1.8, 9.5, 33.72], [4.54, 6.93, 33.72], [0.43, 5.65, 32.38], [3.17, 8.22, 32.38], [4.08, 4.9, 31.3], [2.1, 6.73, 30.99], [3.11, 5.5, 29.41], [0.34, 7.82, 29.69], [1.54, 4.09, 28.32], [2.31, 5.65, 26.18], [0.36, 5.68, 27.13], [3.21, 8.27, 27.1], [1.31, 8.16, 26.08], [1.95, 4.24, 48.46], [0.38, 0.52, 48.46], [3.47, 2.76, 48.66], [4.24, 9.52, 47.26], [1.81, 1.96, 47.26], [3.15, 0.55, 45.76], [0.4, 3.09, 45.83], [1.77, 9.46, 44.49], [4.57, 1.82, 44.46], [0.43, 0.51, 43.13], [3.17, 3.08, 43.13], [4.54, 4.36, 41.79], [1.8, 1.79, 41.79], [3.17, 0.51, 40.44], [0.43, 3.08, 40.44], [1.8, 4.36, 39.1], [4.54, 1.79, 39.1], [0.43, 0.51, 37.75], [3.17, 3.08, 37.75], [4.54, 9.5, 36.41], [1.8, 1.79, 36.41], [3.17, 0.51, 35.07], [0.43, 3.08, 35.07], [1.8, 4.36, 33.72], [4.54, 1.79, 33.72], [0.43, 0.51, 32.38], [3.17, 3.08, 32.38], [4.85, 9.36, 30.97], [1.82, 1.7, 30.93], [3.37, 0.52, 29.76], [0.32, 3.08, 29.9], [1.62, 9.55, 29.39], [4.7, 1.92, 28.27], [0.61, 0.36, 27.29], [3.08, 2.94, 26.99], [0.77, 2.35, 26.27]], "largest_force_eV_per_A": 0.041}, "notes_on_the_results": {"warnings": ["CuCl's bare levels, and so the dipole, are those of its partly filled plane, and may be far from a real surface's. So may the line-up, where the crystals hardly bond.", "The joined cell has rearranged, moving an atom of Cu in CuCl by 3.4 Å, and another search could end elsewhere.", "Alone, the slab of CuCl has rearranged, moving an atom of Cu by 1.6 Å. Its bare levels are that slab's, and the work is measured against it."]}, "run_times": ["structure search with the learned potential PET-MAD and D3 (168 atoms): 347 s on 16 vCPUs (AMD EPYC).", "r²SCAN+rVV10 potentials and edges of a bulk crystal in our DFT code, 2 runs (2 to 8 atoms): 4 to 8 s each on 16 vCPUs (AMD EPYC, Intel Xeon).", "HSE06 band edges of a bulk crystal in our DFT code, 2 runs (2 to 8 atoms): 5 to 14 s each on 16 vCPUs (AMD EPYC, Intel Xeon).", "r²SCAN+rVV10 relaxation of a slab in our DFT code, 5 runs (72 to 168 atoms): 82 to 1,325 s each on 16 vCPUs (Intel Xeon).", "r²SCAN+rVV10 single point of a slab in our DFT code, 5 runs (72 to 168 atoms): 43 to 479 s each on 16 vCPUs (Intel Xeon)."]}